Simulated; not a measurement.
{"property": "nucleation of a metal on a surface: a small cluster, flat against heaped", "metal": "Nb", "atoms": 4, "substrate": "bare β-Mo₂N(001)", "series": ["Nb clusters on bare β-Mo₂N(001), by the number of atoms", "Clusters of 4 atoms on bare β-Mo₂N(001), by the metal", "Clusters of 4 Nb atoms, by the substrate"], "slab": "The slab was cut from the bulk crystal, with 4 atomic layers. The lowest 2 are held at the bulk's places. Its cell has 96 atoms. In r²SCAN+rVV10 this slab is slightly lower with weak magnetic moments, which may be an artefact of the functional.", "method": "Plane-wave PAW DFT, with a dipole correction, a 3×3 k-mesh and 0.15 eV of Gaussian smearing, from which the energies are extrapolated to none. PBEsol (cutoff 510 eV) chose the structures. r²SCAN+rVV10 (510 eV) and RPBE (510 eV) relaxed those again wherever they give a value, with no wider search. All are on r²SCAN+rVV10's lattice. In the DFT code each final energy had a search for lower electronic states with collinear spins, which doesn't try every magnetic order. There is no spin–orbit, zero-point or thermal term, and no vibrations were calculated. The free atom is in each method's lowest state, which needn't be the real atom's.", "search": "The learned potentials PET-MAD-S v1.6.0 and PET-OMat-S v1.0.0 (with D3) and a third one relaxed 450 random, grown and altered starts, and any that split or came within 4.3 Å of its periodic image was dropped. PBEsol at 450 eV on a 2×2 k-mesh shifted off Γ began to relax 17 of their low structures, and went on with 6, of which 3 had the full settings. A potential also chose some of the relaxations' steps, but every structure here ends on DFT's own forces (at most 0.06 eV/Å, or 0.08 in the other relaxed methods).", "definitions": "A cluster is heaped if an atom sits on top of others, or stands over 1.2 Å above one and clearly further from the slab, so an upright one counts. Any other is called flat, and can be tilted, puckered or even three-dimensional. Either may be a saddle. One under which a bond of the slab has parted counts apart, as reacted. Reactions, alloying and defects weren't searched for. But for their difference, the energies are of the lower of flat and heaped, and a positive binding is a gain.", "known_errors": "This method missed our own marks against measurements. In r²SCAN+rVV10, dimers' binding on metals had a median error of 47% (0.09 eV; always guessing the measured median gives 34%), too strong in 6 of 14, with the right sign in 10 of 11 changes over 0.1 eV. Lone atoms' binding, nearly all on metals, had a median error of 26% (0.53 eV; always guessing the measured median gives 15%), too strong in 21 of 26, with the right sign in 48 of 62 changes over 0.1 eV. Whether the flat cluster of six is the lower gave the observed wetting in 50 of 59 pairs, and wrongly said 'wets' in 9 and 'does not wet' in 0, while guessing that metals alone are wetted gets 50. No nitride, silica or passivated face was among these. A search of twice the effort from another seed, on 25 random pairs of this sort, ended over 0.1 eV lower for 8 of 129 structures and as much higher for 1 (by at most 1.2 eV, or 11% of that one's binding against free atoms). It found 6 forms that the first hadn't, and missed 3. With a denser mesh (and a metal one layer thicker) or a wider sheet, the binding per atom of 12 clusters of four against free atoms moved by at most 0.09 eV (2%). Heaped less flat moved by at most 0.11 eV (10% of its mean size), but for one case whose new search missed the lowest heap, by 2.0 eV.", "doubts": ["Some of these results are doubtful; see the notes after them."], "energies_eV": {"heaped less flat, for the whole cluster (positive if flat is lower)": {"PBEsol": 2.36, "r²SCAN+rVV10": 2.43, "RPBE": 1.99}, "binding per atom, against lone adatoms": {"PBEsol": 0.71, "r²SCAN+rVV10": 0.83, "RPBE": 0.84}, "binding of the last atom, against a lone adatom": {"PBEsol": 1.55, "r²SCAN+rVV10": 1.74, "RPBE": 1.69}, "energy per atom over the bulk metal": {"PBEsol": 0.9, "r²SCAN+rVV10": 0.84, "RPBE": 0.95}, "binding per atom, against free atoms": {"PBEsol": 6.8, "r²SCAN+rVV10": 5.92, "RPBE": 5.44}, "binding against two clusters, of 2 and 2 atoms": {"PBEsol": 1.75, "r²SCAN+rVV10": 1.96, "RPBE": 1.94}}, "agreement_on_the_sign": {"heaped less flat, for the whole cluster (positive if flat is lower)": "all 3 methods agree", "binding per atom, against lone adatoms": "all 3 methods agree"}, "structures_in_PBEsol": {"surface_cell_ang": [[12.01, 0.0], [0.0, 12.01]], "flat": {"shape": "planar", "raised_atoms": 0, "distances_between_neighbours_ang": [2.57, 2.58, 2.59, 2.6, 3.1], "each_atom's_nearest_in_the_slab_ang": ["N 2.02", "Mo 2.61, Mo 2.86, Mo 2.86", "N 2.02", "Mo 2.62, Mo 2.86, Mo 2.86"], "heights_over_the_clean_slab's_highest_atom_but_H_ang": [1.67, 1.68, 1.67, 1.68], "largest_move_of_a_slab_atom_but_H_ang": 0.35, "bader_charge_e": 1.07, "atoms'_Hirshfeld_moments_muB": [0.0, 0.0, 0.0, 0.0], "moment_of_the_cell_muB": 0.0, "work_function_eV": 3.6, "binding_within_the_cluster_lifted_off_and_frozen_eV": 13.5, "binding_of_that_frozen_cluster_to_the_slab_eV": 13.71, "distance_to_its_periodic_image_ang": 9.5, "atoms_from_its_middle_ang": ["Nb -1.45 1.48 0.00", "Nb 1.10 1.09 0.00", "Nb 1.45 -1.48 0.00", "Nb -1.10 -1.09 0.00"], "nearest_slab_atoms_ang": ["N 1.56 -1.56 -2.01", "N -1.56 1.56 -2.01", "Mo 0.00 0.00 -2.10", "Mo -3.00 -0.12 -1.89", "Mo 3.00 0.12 -1.89", "Mo 0.12 3.01 -1.89", "Mo -0.11 -3.01 -1.89", "Mo -3.05 3.05 -2.05", "Mo 3.05 -3.05 -2.05", "Mo -2.96 -2.96 -1.98", "Mo 2.96 2.96 -1.98"]}, "heaped": {"shape": "three-dimensional", "raised_atoms": 1, "distances_between_neighbours_ang": [2.27, 2.55, 2.56, 2.9, 2.9, 3.04], "each_atom's_nearest_in_the_slab_ang": ["Mo 2.67, Mo 2.88, Mo 2.88", "N 2.10", "N 2.10", "Mo 4.03"], "heights_over_the_clean_slab's_highest_atom_but_H_ang": [1.76, 1.72, 1.72, 3.5], "largest_move_of_a_slab_atom_but_H_ang": 0.27, "bader_charge_e": 1.17, "atoms'_Hirshfeld_moments_muB": [0.0, 0.0, 0.0, 0.0], "moment_of_the_cell_muB": 0.0, "work_function_eV": 3.79, "binding_within_the_cluster_lifted_off_and_frozen_eV": 14.04, "binding_of_that_frozen_cluster_to_the_slab_eV": 10.81, "distance_to_its_periodic_image_ang": 9.2, "atoms_from_its_middle_ang": ["Nb -1.13 -1.13 -0.41", "Nb 1.69 -0.46 -0.46", "Nb -0.46 1.69 -0.46", "Nb -0.10 -0.10 1.32"], "nearest_slab_atoms_ang": ["N -0.81 2.32 -2.43", "N 2.32 -0.81 -2.43", "Mo 0.75 0.75 -2.52", "Mo -2.26 -2.26 -2.55", "Mo -2.25 0.64 -2.39", "Mo 0.64 -2.25 -2.39", "Mo 3.80 0.82 -2.43", "Mo 0.82 3.80 -2.43", "N -0.77 -3.83 -2.18", "N -3.84 -0.77 -2.18"]}}, "lone_adatom": {"binding_against_the_free_atom_eV": {"PBEsol": 6.09, "r²SCAN+rVV10": 5.09, "RPBE": 4.6}, "in_PBEsol": {"each_atom's_nearest_in_the_slab_ang": ["Mo 2.55, Mo 2.55, Mo 2.58, Mo 2.58"], "heights_over_the_clean_slab's_highest_atom_but_H_ang": [1.18], "largest_move_of_a_slab_atom_but_H_ang": 0.11, "bader_charge_e": 0.29, "atoms'_Hirshfeld_moments_muB": [0.0], "moment_of_the_cell_muB": 0.0, "work_function_eV": 3.72}}, "free_atom's_unpaired_electrons": {"PBEsol": 5.0, "r²SCAN+rVV10": 5.0, "RPBE": 5.0}, "bulk_metal_cohesive_energy_eV": {"PBEsol": 7.7, "r²SCAN+rVV10": 6.76, "RPBE": 6.39}, "clean_slab_in_PBEsol": {"work_function_eV": 3.91}, "other_runs": "Those of the lone adatom, the clean slab and the other references are in this pair's record of two atoms, and each smaller cluster's in its own.", "notes_on_the_results": {"doubts": ["With 2 and 3 Nb a reacted structure lies lower in PBEsol, so the intact ones that the energies use are only metastable.", "The program questioned the state or energy of the free atom in PBEsol (fractionally_occupied_shell).", "The clean slab is magnetic in r²SCAN+rVV10, which may be an artefact, and the energies there include whatever of that magnetism the metal quenches."]}, "run_times": ["relaxations with a learned potential, and not DFT, 5 runs (100 atoms): 1 to 25 s each on one shared H100.", "search for a cluster's structures on the learned potential PET-MAD-S v1.6.0 (100 atoms): 685 s on 8 vCPUs (AMD EPYC).", "search for a cluster's structures on the learned potential PET-OMat-S v1.0.0 (100 atoms): 499 s on 8 vCPUs (AMD EPYC).", "PBEsol points of a first look at a cluster, in the DFT code, 11 runs (100 atoms): 10 to 18 s each on one H100.", "PBEsol points of a first look at a cluster (first steps chosen on PET-MAD-S v1.6.0, corrected to them), in the DFT code, 4 runs (100 atoms): 20 to 29 s each on one H100.", "PBEsol points of a first look at a cluster (first steps chosen on PET-OMat-S v1.0.0, corrected to them), in the DFT code, 2 runs (100 atoms): 20 s each on one H100.", "PBEsol points that relax a cluster (first steps chosen on PET-MAD-S v1.6.0, corrected to them), in the DFT code, 2 runs (100 atoms): 24 to 26 s each on one H100.", "PBEsol points that relax a cluster, in the DFT code, 2 runs (100 atoms): 12 to 22 s each on one H100.", "PBEsol points that relax a cluster (first steps chosen on PET-OMat-S v1.0.0, corrected to them), in the DFT code, 2 runs (100 atoms): 21 s each on one H100.", "PBEsol points that relax a cluster, with the search for lower states (first steps chosen on PET-MAD-S v1.6.0, corrected to them), in the DFT code (100 atoms): 67 s on one H100.", "PBEsol points that relax a cluster, with the search for lower states, in the DFT code (100 atoms): 68 s on one H100.", "PBEsol points that relax a cluster, with the search for lower states (first steps chosen on PET-OMat-S v1.0.0, corrected to them), in the DFT code (100 atoms): 60 s on one H100.", "r²SCAN+rVV10 points that relax a cluster, with the search for lower states, in the DFT code (100 atoms): 94 s on one H100.", "RPBE points that relax a cluster, with the search for lower states, in the DFT code (100 atoms): 92 s on one H100.", "PBEsol single points of a cluster lifted off its slab, with the search for lower states, in the DFT code, 2 runs (4 atoms): 9 to 11 s each on one H100.", "r²SCAN+rVV10 points that relax a cluster, with the search for lower states (first steps chosen on PET-OMat-S v1.0.0, corrected to them), in the DFT code (100 atoms): 97 s on one H100.", "RPBE points that relax a cluster, with the search for lower states (first steps chosen on PET-OMat-S v1.0.0, corrected to them), in the DFT code (100 atoms): 61 s on one H100."]}